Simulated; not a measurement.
{"material": "R-3c Ga₂O₃(10-11) on P6₃/mmc BaNiO₃(11-20)", "family": "junctions of semiconductors and insulators", "design": {"substrate": "BaNiO3", "film": "Ga2O3 R-3c", "fit": 1}, "method": "One abrupt interface between two stoichiometric slabs in vacuum, at 0 K, with the film strained to the substrate. Indices are on the axes of each space group's standard setting. Each crystal was relaxed beforehand in r²SCAN+rVV10 in VASP. The learned potential PET-MAD ranked its faces and endings, and with D3 chose the arrangement, and but for magnetic metals and some other magnets set the film's thinning and inner displacements and each slab's far face, which DFT holds as they are. r²SCAN+rVV10 in our DFT code (PAW, 480 eV, dipole correction) relaxed up to 6 Å on each side of the interface, and the same atoms of each slab alone, for up to three pairs of endings. The values are those of the pair with the highest work of separation less the cost of its two cuts, which is the potential's less what the bare slabs gain in DFT. Band edges are those of the unstrained bulk crystals in HSE06, plus any spin–orbit shift from r²SCAN in VASP, lined up by the atoms' potentials in each slab's middle, and followed to the interface along any field there.", "check_against_measurements": {"summary": "The valence offsets were compared with published measurements on 103 pairs, whatever face was measured, and the conduction offsets on 40, many of them derived from measured gaps. They were 0.91 and 0.93 eV off (root mean square). Half of the valence offsets were within 0.38 eV, but 19 missed by over 1 eV, and the worst by 3.9 eV. Sorted afterwards, those with a face that is said to be made neutral by a partly filled plane, or with a warning of a field, did no better than predicting no change, and those with a gap of over 6 eV were about 1.2 eV off. The work and the dipole are unchecked. About a fifth of the library was added after this comparison: most of its magnets, ordered alloys and semimetals, every crystal of over 24 atoms, and those with Pr, Nd or a noble gas.", "properties": {"valence offset": {"bar": "missed, with a mean error in a change of 0.92 eV, against a bar of 0.35 and 1.76 for predicting no change", "least_change_taken_as_resolved": "0.95 eV"}, "conduction offset": {"bar": "missed, with a mean error in a change of 0.70 eV, against a bar of 0.35 and 1.42 for predicting no change", "least_change_taken_as_resolved": "0.95 eV"}}}, "known_limit": "Our DFT code often warns that a k-mesh, which is shifted off Γ, lacks the crystal's symmetry. For 107 bulk crystals with that warning, the HSE06 gaps were within 0.1 eV of VASP's. Its effect on the slabs is untested.", "warnings": ["Nothing tests how far the two crystals would react in time, or whether this interface could be grown. Other faces, endings or oxygen contents can give very different values."], "caution": "Some of these results are doubtful; see the notes after them.", "substrate": {"formula": "BaNiO3", "space_group": "P6_3/mmc", "lattice_lengths_A": [5.616, 5.616, 4.764], "face": "(11-20)", "cells_in_the_ending": 1, "outer_planes_before_relaxing": "O₂, Ba₂Ni₂O₂ at 1.2 Å, O₂ at 2.5 Å, O₂ at 2.8 Å", "on_the_relaxed_bare_face": "each element's outermost atom lies at a depth of 0.0 Å for O, 1.2 Å for Ni and 1.2 Å for Ba", "hse06_gap_eV": 3.2, "r2scan_rvv10_gap_without_spin_orbit_coupling_eV": 1.62, "spin_orbit_coupling_included": true, "bare_ionisation_energy_eV": 7.12, "bare_electron_affinity_eV": 3.93}, "film": {"formula": "Ga2O3", "space_group": "R-3c", "lattice_lengths_A": [4.985, 4.985, 13.421], "face": "(10-11)", "cells_in_the_ending": 1, "outer_planes_before_relaxing": "O, Ga at 0.4 Å, O at 0.8 Å, Ga at 1.2 Å", "on_the_relaxed_bare_face": "each element's outermost atom lies at a depth of 0.0 Å for O and 0.8 Å for Ga", "note": "The lattice lengths are the unstrained crystal's, and the bare levels the strained film's.", "hse06_gap_eV": 4.63, "r2scan_rvv10_gap_without_spin_orbit_coupling_eV": 3.53, "spin_orbit_coupling_included": true, "bare_ionisation_energy_eV": 9.11, "bare_electron_affinity_eV": 4.48}, "fit": "2 cells of Ga₂O₃(10-11) on 1 of BaNiO₃(11-20), with [1-210] along [0001], in 46.3 Å² and 170 atoms; the film is strained by +3.5% and −4.5% in the plane and +1.0% along its normal", "values": {"valence_offset_eV": -0.4, "conduction_offset_eV": 1.03, "work_of_separation_J_per_m2": 0.99, "shortest_distance_across_A": 1.98, "interface_dipole_eV": 1.58, "alignment": "straddling (type I), with the lower conduction edge in BaNiO₃ and the higher valence edge in BaNiO₃"}, "standard_errors": {}, "definitions": {"valence_offset_eV": "The film's valence edge less the substrate's.", "conduction_offset_eV": "The film's conduction edge less the substrate's.", "work_of_separation_J_per_m2": "The energy to part the interface into two relaxed slabs, with the film still strained.", "shortest_distance_across_A": "The shortest distance between an atom of the substrate and one of the film.", "interface_dipole_eV": "How far joining raises the film's levels against the substrate's, from where a common vacuum level puts them."}, "search": ["the learned potential PET-MAD, with D3's dispersion, relaxed 32 placings, and has a work of separation of 1.02 J/m² for this one", "BaNiO₃ ends, before relaxing and in one cell of its face, in O₂, Ba₂Ni₂O₂ at 1.2 Å, O₂ at 2.5 Å, O₂ at 2.8 Å", "Ga₂O₃ ends, before relaxing and in one cell of its face, in O, Ga at 0.4 Å, O at 0.8 Å, Ga at 1.2 Å"], "other_endings": [], "bonding": "shortest distance across 1.98 Å (Ga–O, the film's atom first); contacts within 1.17 times their covalent radii and 0.7 Å of both atoms' shortest: Ga–O 4.3 per nm² at 1.98–2.03 Å, O–Ba 6.5 per nm² at 2.84–3.20 Å, Ga–Ba 2.2 per nm² at 3.37 Å", "structure": {"cell_A": [[4.764, 0.0, 0.0], [0.0, 9.726, 0.0], [0.0, 0.0, 56.0]], "symbols": "O O Ba Ba Ni Ni O O O O O O Ba Ba Ni Ni O O O O O O Ba Ba Ni Ni O O O O O O Ba Ba Ni Ni O O O O O O Ba Ba Ni Ni O O O O O O Ba Ba Ni Ni O O O O O O Ba Ba Ni Ni O O O O O O Ba Ba Ni Ni O O O O O Ga O Ga O O Ga O Ga O O Ga O Ga O O Ga O Ga O O Ga O Ga O O Ga O Ga O O Ga O Ga O O Ga O Ga O O Ga O Ga O O Ga O Ga O O Ga O Ga O O Ga O Ga O O Ga O Ga O O Ga O Ga O O Ga O Ga O O Ga O Ga O O Ga O Ga O O Ga O Ga O", "substrate_atoms": 80, "positions_from_the_learned_potential_A": [[1.18, 9.01, 7.23], [3.56, 0.71, 7.23], [1.19, 6.75, 8.47], [3.56, 2.98, 8.47], [2.37, 0.0, 8.4], [4.75, 0.0, 8.4], [3.56, 8.26, 8.44], [1.18, 1.46, 8.44], [3.56, 0.74, 9.7], [1.18, 8.98, 9.7], [1.19, 4.15, 9.8], [3.57, 5.58, 9.8], [1.18, 1.58, 11.22], [3.57, 8.14, 11.22], [2.38, 4.86, 11.08], [0.0, 4.86, 11.08], [3.57, 3.42, 11.1], [1.19, 6.31, 11.1], [3.57, 5.57, 12.33], [1.19, 4.16, 12.33], [1.19, 9.01, 12.76], [3.57, 0.72, 12.76], [1.19, 6.48, 14.01], [3.57, 3.24, 14.01], [2.38, 0.0, 14.01], [0.0, 0.0, 14.01], [3.57, 8.28, 14.01], [1.19, 1.44, 14.01], [3.57, 0.72, 15.26], [1.19, 9.01, 15.26], [1.19, 4.14, 15.57], [3.57, 5.58, 15.57], [1.19, 1.62, 16.82], [3.57, 8.11, 16.82], [2.38, 4.86, 16.82], [0.0, 4.86, 16.82], [3.57, 3.42, 16.82], [1.19, 6.31, 16.82], [3.57, 5.58, 18.06], [1.19, 4.14, 18.06], [1.19, 9.01, 18.37], [3.57, 0.72, 18.37], [1.19, 6.48, 19.62], [3.57, 3.24, 19.62], [2.38, 0.0, 19.62], [0.0, 0.0, 19.62], [3.57, 8.28, 19.62], [1.19, 1.44, 19.62], [3.57, 0.72, 20.87], [1.19, 9.01, 20.87], [1.19, 4.14, 21.18], [3.57, 5.58, 21.18], [1.19, 1.62, 22.43], [3.57, 8.11, 22.43], [2.38, 4.86, 22.43], [0.0, 4.86, 22.43], [3.57, 3.42, 22.43], [1.19, 6.31, 22.43], [3.57, 5.58, 23.68], [1.19, 4.14, 23.68], [1.04, 9.03, 24.13], [3.43, 0.69, 24.11], [1.19, 6.53, 25.19], [3.64, 3.23, 25.2], [2.23, 0.01, 25.38], [4.61, 0.0, 25.39], [3.42, 8.3, 25.41], [1.04, 1.45, 25.36], [3.42, 0.73, 26.64], [1.04, 9.05, 26.66], [1.56, 4.06, 26.77], [4.01, 5.52, 26.69], [1.22, 1.82, 28.08], [3.2, 8.12, 28.4], [2.8, 4.86, 27.89], [0.42, 4.89, 27.99], [3.99, 3.45, 28.0], [1.62, 6.26, 27.73], [3.91, 5.74, 29.09], [1.73, 4.18, 29.25], [3.91, 3.06, 48.77], [0.59, 3.75, 47.99], [1.78, 5.16, 47.85], [0.83, 6.79, 47.54], [3.81, 7.09, 47.15], [4.5, 4.44, 46.41], [2.91, 5.36, 46.23], [1.54, 6.75, 45.73], [0.52, 3.25, 45.2], [2.19, 4.03, 44.92], [3.65, 6.3, 44.47], [0.55, 7.06, 44.06], [4.34, 3.59, 43.6], [2.92, 4.97, 43.25], [1.25, 5.76, 42.83], [2.18, 3.15, 42.4], [0.51, 3.95, 41.98], [3.84, 5.33, 41.58], [0.51, 6.72, 41.17], [2.18, 7.5, 40.76], [1.25, 4.9, 40.32], [2.92, 5.69, 39.91], [4.36, 7.08, 39.5], [0.54, 3.6, 39.1], [3.63, 4.39, 38.68], [2.18, 6.65, 38.25], [0.51, 7.44, 37.83], [1.45, 3.96, 37.43], [2.89, 5.35, 37.02], [4.56, 6.14, 36.61], [3.63, 3.54, 36.17], [0.55, 4.3, 35.72], [1.97, 5.67, 35.34], [0.54, 7.06, 34.98], [1.29, 2.98, 34.48], [4.53, 5.2, 34.06], [2.89, 6.01, 33.63], [1.52, 7.42, 33.35], [0.46, 3.93, 32.74], [1.96, 4.94, 32.38], [3.74, 7.07, 31.97], [3.25, 2.42, 31.42], [4.09, 4.03, 31.18], [2.74, 5.31, 30.63], [1.57, 6.67, 30.22], [1.52, 7.92, 48.77], [2.97, 8.61, 47.99], [4.16, 0.3, 47.85], [3.22, 1.93, 47.54], [1.43, 2.23, 47.15], [2.12, 9.3, 46.41], [0.52, 0.5, 46.23], [3.92, 1.89, 45.73], [2.9, 8.11, 45.2], [4.57, 8.9, 44.92], [1.27, 1.44, 44.47], [2.93, 2.2, 44.06], [1.96, 8.45, 43.6], [0.54, 0.11, 43.25], [3.63, 0.89, 42.83], [4.56, 8.02, 42.4], [2.89, 8.81, 41.98], [1.45, 0.47, 41.58], [2.89, 1.85, 41.17], [4.56, 2.64, 40.76], [3.63, 0.04, 40.32], [0.54, 0.83, 39.91], [1.98, 2.22, 39.5], [2.92, 8.46, 39.1], [1.25, 9.25, 38.68], [4.56, 1.79, 38.25], [2.89, 2.58, 37.83], [3.84, 8.83, 37.43], [0.51, 0.48, 37.02], [2.18, 1.27, 36.61], [1.25, 8.4, 36.17], [2.93, 9.15, 35.76], [4.34, 0.84, 35.43], [2.94, 2.22, 34.95], [3.66, 7.86, 34.55], [2.21, 0.39, 34.08], [0.53, 1.17, 33.87], [3.93, 2.47, 33.25], [2.94, 8.74, 32.83], [4.53, 9.69, 32.64], [1.46, 2.19, 31.73], [0.77, 7.34, 31.64], [1.87, 9.03, 31.17], [0.63, 0.63, 31.16], [3.99, 1.22, 30.15]], "relaxed_positions_A": [[1.18, 9.01, 7.23], [3.56, 0.71, 7.23], [1.19, 6.75, 8.47], [3.56, 2.98, 8.47], [2.37, 0.0, 8.4], [4.75, 0.0, 8.4], [3.56, 8.26, 8.44], [1.18, 1.46, 8.44], [3.56, 0.74, 9.7], [1.18, 8.98, 9.7], [1.19, 4.15, 9.8], [3.57, 5.58, 9.8], [1.18, 1.58, 11.22], [3.57, 8.14, 11.22], [2.38, 4.86, 11.08], [0.0, 4.86, 11.08], [3.57, 3.42, 11.1], [1.19, 6.31, 11.1], [3.57, 5.57, 12.33], [1.19, 4.16, 12.33], [1.19, 9.01, 12.76], [3.57, 0.72, 12.76], [1.19, 6.48, 14.01], [3.57, 3.24, 14.01], [2.38, 0.0, 14.01], [0.0, 0.0, 14.01], [3.57, 8.28, 14.01], [1.19, 1.44, 14.01], [3.57, 0.72, 15.26], [1.19, 9.01, 15.26], [1.19, 4.14, 15.57], [3.57, 5.58, 15.57], [1.19, 1.62, 16.82], [3.57, 8.11, 16.82], [2.38, 4.86, 16.82], [0.0, 4.86, 16.82], [3.57, 3.42, 16.82], [1.19, 6.31, 16.82], [3.57, 5.58, 18.06], [1.19, 4.14, 18.06], [1.19, 9.01, 18.37], [3.57, 0.72, 18.37], [1.19, 6.48, 19.62], [3.57, 3.24, 19.62], [2.38, 0.0, 19.62], [0.0, 0.0, 19.62], [3.57, 8.28, 19.62], [1.19, 1.44, 19.62], [3.57, 0.72, 20.87], [1.19, 9.01, 20.87], [1.19, 4.14, 21.18], [3.57, 5.58, 21.18], [1.19, 1.62, 22.43], [3.57, 8.11, 22.43], [2.38, 4.86, 22.43], [0.0, 4.86, 22.43], [3.57, 3.42, 22.43], [1.19, 6.31, 22.43], [3.57, 5.58, 23.68], [1.19, 4.14, 23.68], [1.03, 9.03, 24.1], [3.42, 0.68, 24.09], [1.19, 6.53, 25.19], [3.65, 3.22, 25.2], [2.23, 0.01, 25.36], [4.61, 0.0, 25.36], [3.41, 8.3, 25.38], [1.03, 1.45, 25.33], [3.41, 0.73, 26.6], [1.04, 9.05, 26.63], [1.54, 4.06, 26.74], [4.0, 5.53, 26.66], [1.2, 1.81, 28.04], [3.17, 8.11, 28.39], [2.79, 4.86, 27.86], [0.4, 4.89, 27.96], [3.99, 3.46, 27.97], [1.61, 6.26, 27.71], [3.89, 5.72, 29.06], [1.72, 4.18, 29.21], [3.91, 3.07, 48.76], [0.6, 3.76, 47.98], [1.78, 5.17, 47.85], [0.84, 6.8, 47.53], [3.82, 7.1, 47.15], [4.51, 4.45, 46.41], [2.91, 5.37, 46.22], [1.55, 6.77, 45.72], [0.52, 3.26, 45.19], [2.2, 4.04, 44.91], [3.66, 6.32, 44.47], [0.56, 7.07, 44.06], [4.35, 3.6, 43.59], [2.93, 4.98, 43.24], [1.26, 5.77, 42.83], [2.19, 3.17, 42.39], [0.52, 3.96, 41.97], [3.84, 5.34, 41.57], [0.52, 6.73, 41.16], [2.19, 7.52, 40.75], [1.26, 4.92, 40.31], [2.93, 5.71, 39.9], [4.37, 7.09, 39.49], [0.55, 3.61, 39.09], [3.64, 4.4, 38.67], [2.19, 6.66, 38.24], [0.52, 7.45, 37.82], [1.46, 3.98, 37.42], [2.9, 5.36, 37.01], [4.57, 6.15, 36.6], [3.64, 3.55, 36.16], [0.56, 4.31, 35.71], [1.98, 5.68, 35.33], [0.55, 7.08, 34.97], [1.29, 2.99, 34.48], [4.53, 5.21, 34.05], [2.89, 6.02, 33.61], [1.52, 7.43, 33.35], [0.45, 3.95, 32.73], [1.96, 4.94, 32.36], [3.74, 7.09, 31.98], [3.24, 2.42, 31.42], [4.08, 4.04, 31.18], [2.71, 5.28, 30.59], [1.56, 6.66, 30.22], [1.53, 7.94, 48.76], [2.98, 8.63, 47.98], [4.17, 0.31, 47.85], [3.22, 1.94, 47.53], [1.43, 2.24, 47.15], [2.12, 9.32, 46.41], [0.53, 0.51, 46.22], [3.93, 1.9, 45.72], [2.91, 8.12, 45.19], [4.58, 8.91, 44.91], [1.28, 1.45, 44.47], [2.94, 2.21, 44.06], [1.97, 8.46, 43.59], [0.55, 0.12, 43.24], [3.64, 0.91, 42.83], [4.57, 8.03, 42.39], [2.9, 8.82, 41.97], [1.46, 0.48, 41.57], [2.9, 1.87, 41.16], [4.57, 2.65, 40.75], [3.64, 0.05, 40.31], [0.55, 0.84, 39.9], [1.99, 2.23, 39.49], [2.93, 8.48, 39.09], [1.26, 9.26, 38.67], [4.57, 1.8, 38.24], [2.9, 2.59, 37.82], [3.84, 8.84, 37.42], [0.52, 0.5, 37.01], [2.19, 1.29, 36.6], [1.26, 8.41, 36.16], [2.93, 9.16, 35.74], [4.35, 0.86, 35.42], [2.95, 2.23, 34.94], [3.67, 7.87, 34.55], [2.21, 0.4, 34.07], [0.54, 1.19, 33.86], [3.93, 2.48, 33.25], [2.95, 8.75, 32.82], [4.53, 9.71, 32.64], [1.46, 2.19, 31.76], [0.77, 7.35, 31.64], [1.86, 9.04, 31.15], [0.63, 0.63, 31.15], [3.99, 1.22, 30.15]], "largest_force_eV_per_A": 0.023}, "notes_on_the_results": {"warnings": ["Alone, the slab of BaNiO₃ has states deep in its gap, as a face that isn't fully reconstructed does. Its bare levels, the dipole and the work may therefore be far from a real surface's, and so may the line-up where the crystals hardly bond."]}, "run_times": ["structure search with the learned potential PET-MAD and D3 (170 atoms): 598 s on 16 vCPUs (AMD EPYC).", "r²SCAN+rVV10 potentials and edges of a bulk crystal in our DFT code, 2 runs (10 atoms): 5 s each on 16 vCPUs (AMD EPYC).", "HSE06 band edges of a bulk crystal in our DFT code, 2 runs (10 atoms): 7 to 9 s each on 16 vCPUs (AMD EPYC).", "r²SCAN+rVV10 relaxation of a slab in our DFT code, 3 runs (80 to 170 atoms): 77 to 584 s each on 16 vCPUs (AMD EPYC, Intel Xeon).", "r²SCAN+rVV10 single point of a slab in our DFT code, 3 runs (80 to 170 atoms): 44 to 250 s each on 16 vCPUs (AMD EPYC, Intel Xeon)."]}